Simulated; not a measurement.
{"title": "H dissolved in Hf, between its sites and at its vacancies", "series": ["H in elemental metals, at vacancies", "H in elemental metals, between the sites", "Light impurities in Hf, at vacancies", "Light impurities in Hf, between the sites"], "method": "Plane-wave PAW DFT in VASP 6.6.1, in a neutral periodic cell of the ideal crystal, of fixed size, with no spin–orbit coupling. The supercells have no spin, though PBEsol tested the guest's main structures for a moment. The learned potentials PET-MAD-S 1.6 and PET-OMat-S 1.0 proposed structures and shaped the optimiser's steps, and give none of the values. r²SCAN relaxed them with quicker settings: a coarse 2×2×2 k-mesh, a smearing of 0.2 eV, a cutoff of 400 eV, and softer PAW datasets, some with fewer semicore shells. Those also gave the guest's force constants, by central differences with the host held still. Its final energies are single points at 500 eV, with the recommended or harder datasets, on a 5×5×4 mesh in the coarse mesh's density (Harris's energy), extrapolated from a smearing of 0.1 eV to none. For those each structure was given any symmetry that it had within 0.1 Å, and stretched to those datasets' lattice, which was relaxed at 800 eV. r²SCAN+rVV10, PBEsol and RPBE gave single points at those structures on the coarse mesh, stretched to each one's own lattice (for r²SCAN+rVV10 only to first order, by the pressure), and take r²SCAN's correction for the mesh and its force constants. Each relaxed its own gases and elements.", "search": "Each potential relaxed the guest from starts all over the crystal and within 2.8 Å of each vacancy, and shook the lowest forms. r²SCAN screened the unlike low ones by single points, and relaxed the likeliest. A lower form can be missed, and the guest meets no other defect or guest. Twenty random cases were searched again, harder and from another seed but with the same potentials. They gave no lower interstitial, and one trap that was 0.04 eV lower. ", "definitions": "A solution energy is that of putting one guest atom in the crystal, in the lowest form found, and is positive where that costs energy. It's static unless it has the zero-point energies, of the guest and the gas alone. At a vacancy the guest may take the empty site or lie beside it, and the removed atom joins the host. A binding energy is that gained when an interstitial guest meets a vacancy that is already there. A solubility is the guests per host atom in equilibrium with 1 bar of each named gas, for an ideal gas and guests that don't meet. Above about −2 it only says how far the guest's activity must fall for the solution to be dilute, and any compound that the guest forms with the host would cap it. Values at a temperature count the guest's own harmonic vibrations and its equivalent places, but not the host's vibrations, expansion, melting or changes of phase, which can be worth a decade or two. A relaxation volume is the defect's swelling of the crystal at a fixed shape: the rise in the cell's pressure times its volume, over the bulk modulus for an even scaling of the perfect crystal. A free crystal's can differ much where the crystal is anisotropic or its atoms shift under pressure, and a small one even in sign. The strain energy is roughly what the even swelling would release, and hasn't been taken off.", "known_errors": "The main method was set against measurements of hydrogen in metals: 12 heats of solution were off by 24% on average (0.11 eV, at worst 0.29, and 4 too high), and their changes between hosts by 29%, with the right sign in 52 of the 53 large ones; 4 solubilities were off by 0.6 decades on average (at worst 0.8, and 1 too high); 6 vacancies' binding or dissociation energies were off by 10% on average (0.07 eV, at worst 0.13, and 4 too high), and their changes between hosts by 17%, with the right sign in 13 of the 13 large ones. That met our marks for the heats of solution, solubilities and vacancies' binding or dissociation energies. Any other quantity here is unchecked. In tests, a still finer mesh moved solution and binding energies by up to 0.07 eV (6%) in eight cases, harder datasets at 600 eV by up to 0.04 eV (1%) in six, and a self-consistent density moved five solution energies by up to 0.03 eV (1%). Seventeen metals' vacancies were within 3% of a second program's. The fine mesh's own correction can be 0.6 eV (20 to 60%), so the other methods, which borrow it, aren't wholly independent. The cell's size wasn't tested. Relaxation volumes come from the coarse mesh, and were up to 12% off for five interstitials, and probably about 20% for copper's vacancy, though one doubtful test gave 50%.", "host": {"name": "Hf", "structure": "hexagonal close-packed", "space_group": "P6_3/mmc (194)", "r²SCAN lattice constants, Å": [3.193, 3.193, 5.037], "r²SCAN bulk modulus, under a uniform stretch with no relaxation, GPa": 114, "supercell": "96 sites, about 13 Å or more from their images"}, "forms": {"as an interstitial": {"solution energy, eV": {"from H₂ gas": {"static": {"r²SCAN": -0.44, "r²SCAN+rVV10": -0.47, "PBEsol": -0.44, "RPBE": -0.22}, "with zero-point energies": {"r²SCAN": -0.34, "r²SCAN+rVV10": -0.38, "PBEsol": -0.37, "RPBE": -0.11}}}, "agreement": "r²SCAN, r²SCAN+rVV10, PBEsol and RPBE put the static solution energy from H₂ gas from -0.47 to -0.22 eV, a spread of 57% of r²SCAN's value.", "log₁₀ of the solubility in this form": {"under H₂": {"100 °C": {"r²SCAN": 2.3, "r²SCAN+rVV10": 2.7, "PBEsol": 2.5, "RPBE": -0.9}, "400 °C": {"r²SCAN": -0.1, "r²SCAN+rVV10": 0.2, "PBEsol": 0.0, "RPBE": -1.9}, "800 °C": {"r²SCAN": -1.2, "r²SCAN+rVV10": -1.0, "PBEsol": -1.1, "RPBE": -2.3}}}, "r²SCAN's lowest form": {"form": "The guest lies 1.93 Å from the nearest site, which is one of Hf.", "guest's nearest atoms' distances, Å": {"Hf": [1.98, 1.98, 1.98, 2.01]}, "guest's Bader charge, e": -0.91, "guest's Bader volume, Å³": 6.2, "quanta of the guest's vibrations, meV": [142, 164, 164], "relaxation volume, Å³": 3.3, "strain energy of the fixed cell, eV": 0.0, "atoms around the guest (x y z from it, Å)": "Hf 1.63 -0.94 0.61; Hf -1.63 -0.94 0.61; Hf 0.00 1.88 0.61; Hf 0.00 0.00 -2.01; Hf 0.00 0.00 3.15; Hf 3.20 1.85 0.58; Hf -3.20 1.85 0.58; Hf 0.00 -3.69 0.58"}, "other low forms": [{"static energy over that form, eV": {"r²SCAN": 0.1, "r²SCAN+rVV10": 0.08, "PBEsol": 0.06, "RPBE": 0.12}, "in r²SCAN": {"form": "The guest lies 2.23 Å from the nearest site, which is one of Hf.", "guest's nearest atoms' distances, Å": {"Hf": [2.26, 2.26, 2.26, 2.26, 2.26, 2.26]}, "guest's Bader charge, e": -0.71, "guest's Bader volume, Å³": 5.9, "quanta of the guest's vibrations, meV": [92, 92, 107], "relaxation volume, Å³": 1.6, "strain energy of the fixed cell, eV": 0.0, "atoms around the guest (x y z from it, Å)": "Hf 0.00 1.88 -1.26; Hf -1.63 -0.94 -1.26; Hf 1.63 -0.94 -1.26; Hf -1.63 0.94 1.26; Hf 1.63 0.94 1.26; Hf 0.00 -1.88 1.26; Hf -3.20 1.85 -1.26; Hf 3.20 1.85 -1.26"}}]}, "at a vacancy": {"lone vacancy's formation energy, eV": {"r²SCAN": 2.55, "r²SCAN+rVV10": 2.66, "PBEsol": 2.36, "RPBE": 2.25}, "solution energy, with the making of the vacancy, eV": {"from H₂ gas": {"static": {"r²SCAN": 1.65, "r²SCAN+rVV10": 1.72, "PBEsol": 1.52, "RPBE": 1.61}, "with zero-point energies": {"r²SCAN": 1.71, "r²SCAN+rVV10": 1.79, "PBEsol": 1.59, "RPBE": 1.68}}}, "binding energy, eV": {"static": {"r²SCAN": 0.46, "r²SCAN+rVV10": 0.47, "PBEsol": 0.4, "RPBE": 0.43}, "with zero-point energies": {"r²SCAN": 0.5, "r²SCAN+rVV10": 0.5, "PBEsol": 0.4, "RPBE": 0.46}}, "agreement": "r²SCAN, r²SCAN+rVV10, PBEsol and RPBE put the static binding energy from 0.40 to 0.47 eV, a spread of 15% of r²SCAN's value.", "log₁₀ of the vacancies per host atom that would trap half of the guests": {"100 °C": {"r²SCAN": -7.1, "r²SCAN+rVV10": -7.1, "PBEsol": -6.0, "RPBE": -6.7}, "400 °C": {"r²SCAN": -4.1, "r²SCAN+rVV10": -4.0, "PBEsol": -3.4, "RPBE": -3.8}, "800 °C": {"r²SCAN": -2.7, "r²SCAN+rVV10": -2.6, "PBEsol": -2.3, "RPBE": -2.5}}, "log₁₀ of the solubility in this form, with vacancies in equilibrium": {"under H₂": {"100 °C": {"r²SCAN": -25.1, "r²SCAN+rVV10": -26.2, "PBEsol": -23.5, "RPBE": -24.7}, "400 °C": {"r²SCAN": -15.1, "r²SCAN+rVV10": -15.7, "PBEsol": -14.2, "RPBE": -14.9}, "800 °C": {"r²SCAN": -10.5, "r²SCAN+rVV10": -10.9, "PBEsol": -9.9, "RPBE": -10.3}}}, "in r²SCAN": {"form": "The guest lies 1.74 Å from the nearest site, which is one of Hf. Site with no atom of its own within 0.7 Å: Hf (1.7 Å from the guest).", "guest's nearest atoms' distances, Å": {"Hf": [1.98, 1.98, 2.11]}, "guest's Bader charge, e": -0.73, "guest's Bader volume, Å³": 8.0, "quanta of the guest's vibrations, meV": [94, 128, 180], "relaxation volume, Å³": -5.8, "strain energy of the fixed cell, eV": 0.01, "atoms around the guest (x y z from it, Å)": "Hf -1.72 0.89 0.38; Hf -0.09 -1.94 0.38; Hf -0.12 -0.07 -2.11; Hf -0.13 -0.07 2.94; Hf -0.16 3.60 0.37; Hf 3.04 -1.94 0.37; Hf 3.07 -0.07 -2.12; Hf 1.47 2.70 -2.12"}}}, "run_times": ["a perfect crystal, relaxed in r²SCAN in VASP, 3 runs (2 atoms): 111 to 262 s each on 32 vCPUs (AMD EPYC).", "a perfect crystal, relaxed in PBEsol in VASP, 2 runs (2 atoms): 123 to 167 s each on 32 vCPUs (AMD EPYC).", "a perfect crystal, relaxed in RPBE in VASP, 2 runs (2 atoms): 101 to 115 s each on 32 vCPUs (AMD EPYC).", "a perfect crystal, relaxed in r²SCAN+rVV10 in VASP, 2 runs (2 atoms): 176 to 178 s each on 32 vCPUs (AMD EPYC).", "a reference gas, relaxed in r²SCAN in VASP, with its vibrations (2 atoms): 197 s on 16 vCPUs (AMD EPYC).", "a reference gas, relaxed in PBEsol in VASP, with its vibrations (2 atoms): 195 s on 16 vCPUs (AMD EPYC).", "a reference gas, relaxed in RPBE in VASP, with its vibrations (2 atoms): 90 s on 16 vCPUs (AMD EPYC).", "a reference gas, relaxed in r²SCAN+rVV10 in VASP, with its vibrations (2 atoms): 550 s on 16 vCPUs (AMD EPYC).", "single points in r²SCAN and r²SCAN+rVV10 in VASP, with Bader charges by critic2, and r²SCAN's levels on the fine mesh, 7 runs (95 to 97 atoms): 4,509 to 16,263 s each on 32 vCPUs (AMD EPYC, Intel Xeon).", "a PBEsol single point in VASP, on the coarse mesh, 7 runs (95 to 97 atoms): 1,110 to 1,921 s each on 16 vCPUs (AMD EPYC, Intel Xeon).", "a RPBE single point in VASP, on the coarse mesh, 7 runs (95 to 97 atoms): 1,515 to 2,461 s each on 16 vCPUs (AMD EPYC, Intel Xeon).", "a search for forms and paths with the learned potential PET-MAD-S 1.6, which only proposes structures (97 atoms): 724 s on 8 vCPUs (Intel Xeon).", "a search for forms and paths with the learned potential PET-OMat-S 1.0, which only proposes structures (97 atoms): 257 s on 8 vCPUs (AMD EPYC).", "the choice of the next runs, with any further paths from the learned potential PET-MAD-S 1.6, 4 runs: 2 to 3 s each on 4 vCPUs (AMD EPYC).", "a r²SCAN single point in VASP, to screen a proposed structure, 16 runs (95 to 97 atoms): 663 to 5,561 s each on 16 vCPUs (AMD EPYC, Intel Xeon).", "a r²SCAN relaxation in VASP, with the guest's force constants, 5 runs (96 to 97 atoms): 2,832 to 4,538 s each on 32 vCPUs (AMD EPYC).", "a r²SCAN search for a saddle in VASP, with the guest's force constants and a descent to its ends, 2 runs (97 atoms): 3,746 to 5,459 s each on 32 vCPUs (AMD EPYC).", "PBEsol single points in VASP, with and without spin, 3 runs (96 to 97 atoms): 1,502 to 3,044 s each on 16 vCPUs (AMD EPYC, Intel Xeon).", "a search for single sites' forms with the learned potential PET-MAD-S 1.6, which only proposes structures (95 atoms): 91 s on 4 vCPUs (AMD EPYC).", "a search for single sites' forms with the learned potential PET-OMat-S 1.0, which only proposes structures (95 atoms): 78 s on 4 vCPUs (AMD EPYC).", "a r²SCAN relaxation in VASP (95 atoms): 1,118 s on 32 vCPUs (AMD EPYC).", "a search for the guest's forms at a vacancy with the learned potential PET-MAD-S 1.6, which only proposes structures (96 atoms): 237 s on 8 vCPUs (AMD EPYC).", "a search for the guest's forms at a vacancy with the learned potential PET-OMat-S 1.0, which only proposes structures (96 atoms): 135 s on 8 vCPUs (AMD EPYC)."]}